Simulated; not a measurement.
{"formula": "LaRh3As", "space_group": "I4mm", "property": "plasma frequency and Fermi velocity", "method": {"name": "r²SCAN", "program": "The DFT code and BoltzTraP2 26.3.1", "known_error": "In our tests on 28 metals, its plasma frequencies missed the measured ones by 13% in the median and were mostly too high, most of all in the magnets Fe and FeSn, at 1.7 and 2.6 times the measured."}, "notes": ["BoltzTraP2 interpolated the bands from 210 irreducible k-points. The sums over the Fermi surface are at 300 K, without spin–orbit coupling. The plasma frequency is Drude's, unscreened. All electrons are taken to have one mean free path λ, which isn't calculated. Correlations that make electrons heavier are left out."], "values": {"plasma_frequency_eV": 3.23, "rms_fermi_velocity_1e5_m_per_s": 3.7, "resistivity_times_mean_free_path_1e-16_ohm_m2": 18.2, "lowest_plasma_frequency_eV": 3.12, "highest_plasma_frequency_eV": 3.44, "resistivity_times_mean_free_path_along_best_axis_1e-16_ohm_m2": 17.0, "resistivity_times_mean_free_path_along_worst_axis_1e-16_ohm_m2": 18.8}, "structure": {"cell": {"a": 4.112, "c": 10.771}, "sites": [["La", "2a", 0, 0, 0], ["Rh", "2a", 0, 0, 0.421], ["Rh", "4b", 0, 0.5, 0.2551], ["As", "2a", 0, 0, 0.6394]], "relaxed_in": "r²SCAN", "starting_structure": "a guess, made by putting other elements into another crystal's structure, and relaxing or resizing it with learned potentials"}, "ground_state": {"method": "r²SCAN", "program": "dft", "energy_above_hull_meV_per_atom": 15, "magnetic_order": "none"}, "notes_on_the_results": {"notes": ["The plasma frequency is 3.12 eV in the ab plane and 3.44 along c, with a root mean square of 3.23. On their own k-mesh, these sums have 0.53 states per eV and atom at the Fermi level.", "The resistivity times λ is 18.8 × 10⁻¹⁶ Ω m² in the ab plane and 17.0 along c, with a harmonic mean of 18.2."]}, "run_times": {"this_property": ["r²SCAN single point with band energies, 3 runs (5 atoms, 512 k-points): from 14 s (bands at 89 k-points) to 30 s (bands at 320 k-points) on 4 vCPUs (AMD EPYC), summing to 64 s.", "BoltzTraP2, band interpolation and Boltzmann transport, 2 runs (5 atoms, 5 bands): 3 s (89 irreducible k-points) and 4 s (210 irreducible k-points) on 4 vCPUs (Intel Xeon).", "Together these used 4.7 vCPU-minutes."]}}